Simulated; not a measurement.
{"property": "nucleation of a metal on a surface: a small cluster, flat against heaped", "metal": "Re", "atoms": 2, "substrate": "bare WC(0001), ending in W", "series": ["Re clusters on bare WC(0001), ending in W, by the number of atoms", "Clusters of 2 atoms on bare WC(0001), ending in W, by the metal", "Clusters of 2 Re atoms, by the substrate"], "slab": "The slab was cut from the bulk crystal, with 7 atomic layers, and W outermost on both sides. The lowest 3 are held at the bulk's places. Its cell has 84 atoms.", "method": "Plane-wave PAW DFT, with a dipole correction, a 3×3 k-mesh and 0.15 eV of Gaussian smearing, from which the energies are extrapolated to none. r²SCAN+rVV10 (cutoff 450 eV) chose the structures. RPBE (420 eV) and PBEsol (420 eV) relaxed those again wherever they give a value, with no wider search. All are on r²SCAN+rVV10's lattice. In the DFT code each final energy had a search for lower electronic states with collinear spins, which doesn't try every magnetic order. There is no spin–orbit, zero-point or thermal term, and no vibrations were calculated. The free atom is in each method's lowest state, which needn't be the real atom's.", "search": "The learned potentials PET-MAD-S v1.6.0 and PET-OMat-S v1.0.0 (with D3) and a third one relaxed 350 random, grown and altered starts, and any that split or came within 4.3 Å of its periodic image was dropped. r²SCAN+rVV10 at 450 eV on a 2×2 k-mesh shifted off Γ began to relax 8 of their low structures, and went on with 1, of which 1 had the full settings. A potential also chose some of the relaxations' steps, but every structure here ends on DFT's own forces (at most 0.06 eV/Å, or 0.08 in the other relaxed methods).", "definitions": "A cluster is heaped if an atom sits on top of others, or stands over 1.2 Å above one and clearly further from the slab, so an upright one counts. Any other is called flat, and can be tilted, puckered or even three-dimensional. Either may be a saddle. One under which a bond of the slab has parted counts apart, as reacted. Reactions, alloying and defects weren't searched for. But for their difference, the energies are of the lower of flat and heaped, and a positive binding is a gain.", "known_errors": "This method missed our own marks against measurements. In r²SCAN+rVV10, dimers' binding on metals had a median error of 47% (0.09 eV; always guessing the measured median gives 34%), too strong in 6 of 14, with the right sign in 10 of 11 changes over 0.1 eV. Lone atoms' binding, nearly all on metals, had a median error of 26% (0.53 eV; always guessing the measured median gives 15%), too strong in 21 of 26, with the right sign in 48 of 62 changes over 0.1 eV. Whether the flat cluster of six is the lower gave the observed wetting in 50 of 59 pairs, and wrongly said 'wets' in 9 and 'does not wet' in 0, while guessing that metals alone are wetted gets 50. No nitride, silica or passivated face was among these. A search of twice the effort from another seed, on 25 random pairs of this sort, ended over 0.1 eV lower for 8 of 129 structures and as much higher for 1 (by at most 1.2 eV, or 11% of that one's binding against free atoms). It found 6 forms that the first hadn't, and missed 3. With a denser mesh (and a metal one layer thicker) or a wider sheet, the binding per atom of 12 clusters of four against free atoms moved by at most 0.09 eV (2%). Heaped less flat moved by at most 0.11 eV (10% of its mean size), but for one case whose new search missed the lowest heap, by 2.0 eV.", "energies_eV": {"binding per atom, against lone adatoms": {"r²SCAN+rVV10": -0.03, "RPBE": -0.07, "PBEsol": 0.0}, "binding of the last atom, against a lone adatom": {"r²SCAN+rVV10": -0.06, "RPBE": -0.14, "PBEsol": -0.01}, "energy per atom over the bulk metal": {"r²SCAN+rVV10": 1.72, "RPBE": 1.5, "PBEsol": 1.72}, "binding per atom, against free atoms": {"r²SCAN+rVV10": 6.24, "RPBE": 5.54, "PBEsol": 7.07}}, "agreement_on_the_sign": {"binding per atom, against lone adatoms": "too close to tell, as a value is within 0.04 eV of zero"}, "forms_not_found": {"heaped": "The potentials' search gave no heaped structure, so DFT tried none."}, "structures_in_r²SCAN+rVV10": {"surface_cell_ang": [[10.07, 0.0], [-5.04, 8.72]], "flat": {"shape": "a line", "raised_atoms": 0, "distances_between_neighbours_ang": [2.85], "each_atom's_nearest_in_the_slab_ang": ["W 2.45, W 2.51, W 2.52", "W 2.45, W 2.51, W 2.52"], "heights_over_the_clean_slab's_highest_atom_but_H_ang": [1.88, 1.88], "largest_move_of_a_slab_atom_but_H_ang": 0.06, "bader_charge_e": -1.02, "atoms'_Hirshfeld_moments_muB": [0.4, 0.4], "moment_of_the_cell_muB": 1.0, "work_function_eV": 4.06, "binding_within_the_cluster_lifted_off_and_frozen_eV": 1.13, "binding_of_that_frozen_cluster_to_the_slab_eV": 11.35, "distance_to_its_periodic_image_ang": 7.7, "atoms_from_its_middle_ang": ["Re -1.23 -0.71 0.00", "Re 1.23 0.71 0.00"], "nearest_slab_atoms_ang": ["W -0.44 -2.15 -1.82", "W 2.08 -0.69 -1.82", "W -0.47 0.81 -1.85", "W -2.97 -0.66 -1.83", "W 2.05 2.24 -1.83", "C -1.30 -0.67 -3.24", "C 1.23 0.79 -3.24"]}}, "lone_adatom": {"binding_against_the_free_atom_eV": {"r²SCAN+rVV10": 6.27, "RPBE": 5.61, "PBEsol": 7.07}, "in_r²SCAN+rVV10": {"each_atom's_nearest_in_the_slab_ang": ["W 2.47, W 2.47, W 2.47"], "heights_over_the_clean_slab's_highest_atom_but_H_ang": [1.85], "largest_move_of_a_slab_atom_but_H_ang": 0.05, "bader_charge_e": -0.56, "atoms'_Hirshfeld_moments_muB": [0.0], "moment_of_the_cell_muB": 0.0, "work_function_eV": 4.41}}, "free_atom's_unpaired_electrons": {"r²SCAN+rVV10": 5.0, "RPBE": 5.0, "PBEsol": 5.0}, "bulk_metal_cohesive_energy_eV": {"r²SCAN+rVV10": 7.96, "RPBE": 7.04, "PBEsol": 8.79}, "clean_slab_in_r²SCAN+rVV10": {"work_function_eV": 5.18}, "run_times": ["relaxations with a learned potential, and not DFT, 5 runs (85 to 86 atoms): 1 to 10 s each on one shared H100.", "search for a cluster's structures on the learned potential PET-MAD-S v1.6.0, 2 runs (85 to 86 atoms): 97 to 372 s each on 8 vCPUs (Intel Xeon).", "search for a cluster's structures on the learned potential PET-OMat-S v1.0.0, 2 runs (85 to 86 atoms): 61 to 182 s each on 8 vCPUs (Intel Xeon).", "r²SCAN+rVV10 points of a first look at a cluster, in the DFT code, 5 runs (85 to 86 atoms): 12 to 21 s each on one H100.", "r²SCAN+rVV10 points of a first look at a cluster (first steps chosen on PET-MAD-S v1.6.0, corrected to them), in the DFT code, 4 runs (85 to 86 atoms): 20 to 36 s each on one H100.", "r²SCAN+rVV10 points of a first look at a cluster (first steps chosen on PET-OMat-S v1.0.0, corrected to them), in the DFT code, 3 runs (86 atoms): 18 to 22 s each on one H100.", "r²SCAN+rVV10 points that relax a cluster, with the search for lower states (first steps chosen on PET-MAD-S v1.6.0, corrected to them), in the DFT code, 2 runs (85 to 86 atoms): 42 to 65 s each on one H100.", "RPBE points that relax a cluster, with the search for lower states (first steps chosen on PET-MAD-S v1.6.0, corrected to them), in the DFT code, 2 runs (85 to 86 atoms): 27 to 28 s each on one H100.", "PBEsol points that relax a cluster, with the search for lower states (first steps chosen on PET-MAD-S v1.6.0, corrected to them), in the DFT code, 2 runs (85 to 86 atoms): 28 to 35 s each on one H100.", "r²SCAN+rVV10 single points of a cluster lifted off its slab, with the search for lower states, in the DFT code (2 atoms): 12 s on one H100.", "r²SCAN+rVV10 relaxation of a clean slab (84 atoms): 321 s on 16 vCPUs (AMD EPYC).", "test of whether clusters break a slab's bonds, on the learned potential PET-MAD-S v1.6.0 (88 atoms): 204 s on 4 vCPUs (AMD EPYC).", "test of whether clusters break a slab's bonds, on the learned potential PET-OMat-S v1.0.0 (88 atoms): 86 s on 4 vCPUs (AMD EPYC).", "drawing of a cluster's random starts, 14 runs (85 to 90 atoms): 3 to 4 s each on 4 vCPUs (AMD EPYC, Intel Xeon).", "RPBE relaxation of a clean slab, 2 runs (84 atoms): 19 to 276 s each on 16 vCPUs (AMD EPYC).", "PBEsol relaxation of a clean slab, 2 runs (84 atoms): 14 to 209 s each on 16 vCPUs (AMD EPYC).", "r²SCAN+rVV10 single point of a clean slab, with the search for lower states, in the DFT code (84 atoms): 375 s on 16 vCPUs (AMD EPYC).", "r²SCAN+rVV10 states of a free atom in the DFT code (1 atoms): 34 s on 8 vCPUs (AMD EPYC).", "r²SCAN+rVV10 relaxation of a bulk metal in the DFT code (2 atoms): 15 s on 8 vCPUs (AMD EPYC).", "RPBE single point of a clean slab, with the search for lower states, in the DFT code (84 atoms): 190 s on 16 vCPUs (AMD EPYC).", "RPBE states of a free atom in the DFT code (1 atoms): 10 s on 8 vCPUs (AMD EPYC).", "RPBE relaxation of a bulk metal in the DFT code (2 atoms): 8 s on 8 vCPUs (AMD EPYC).", "PBEsol single point of a clean slab, with the search for lower states, in the DFT code (84 atoms): 194 s on 16 vCPUs (AMD EPYC).", "PBEsol states of a free atom in the DFT code (1 atoms): 11 s on 8 vCPUs (AMD EPYC).", "PBEsol relaxation of a bulk metal in the DFT code (2 atoms): 9 s on 8 vCPUs (AMD EPYC)."]}